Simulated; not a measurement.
{"material": "amorphous Ge₂₁Ga₇S₄₂.₅Te₂₉.₅", "family": "chalcogenide glasses", "design": {"Ge": 21, "As": 0, "Sb": 0, "Si": 0, "Ga": 7, "chalcogens": {"S": 59, "Te": 41}}, "nominal_atomic_percent": {"Ge": 21, "Ga": 7, "S": 42.48, "Te": 29.52}, "method": "One small cell of this glass, which a learned potential quenched from the melt. r²SCAN-D3 in the DFT code relaxed the atoms without spin, in a cell whose volume the potential had set, and HSE06 was run on the result. A gap lies between a cell's highest filled and lowest empty levels at Γ. The gap without tail states leaves about four orbitals per hundred atoms out of each band. The formation energy is from the elements' crystals, with no correction. The quench is many orders of magnitude faster than any real melt's, and the glass has no hydrogen or pores, so a deposited film may be denser or lighter. This composition may crystallise or unmix when it is really melted. In tests r²SCAN-D3 lowered the potential's resting cells by 20 to 75 meV/atom, so the potential's structures are approximate.", "check_against_measurements": "None of these values has been checked against measurements.", "atoms_in_the_cell": {"Ga": 4, "Ge": 17, "S": 34, "Te": 24}, "shows_crystalline_order": false, "formation_energy_ev_per_atom": -0.182, "r2scan_gap_ev": 0.346, "r2scan_gap_without_tail_states_ev": 1.527, "hse06_gap_ev": 0.526, "hse06_gap_without_tail_states_ev": 1.999, "relaxation": {"converged": true, "steps": 22, "energy_change_ev": -2.057, "largest_force_left_ev_per_angstrom": 0.041}, "structure_from_the_learned_potential": {"cubic_cell_side_angstrom": 13.372, "positions_angstrom": {"Ga": [[5.942, 3.212, 3.993], [9.692, 8.149, 1.574], [1.207, 3.79, 10.986], [4.389, 2.049, 11.404]], "Ge": [[2.282, 4.098, 3.381], [10.066, 8.565, 12.137], [12.611, 4.122, 4.871], [12.211, 1.278, 0.824], [5.603, 1.195, 8.289], [2.158, 7.322, 1.902], [11.588, 6.569, 8.435], [0.648, 6.165, 5.564], [7.064, 0.232, 13.102], [8.16, 1.362, 2.709], [7.389, 3.66, 9.706], [12.875, 9.104, 0.716], [2.293, 5.523, 8.817], [5.484, 4.762, 7.05], [9.999, 0.383, 11.542], [11.036, 3.569, 10.198], [9.976, 4.085, 2.02]], "S": [[3.541, 8.862, 0.839], [8.884, 11.985, 10.67], [10.273, 6.658, 13.302], [2.259, 2.272, 12.212], [12.125, 9.458, 11.976], [0.123, 3.859, 2.786], [5.111, 1.157, 0.014], [11.166, 1.342, 9.897], [8.888, 9.799, 0.192], [7.646, 12.773, 1.754], [7.361, 1.578, 4.777], [0.385, 7.019, 0.607], [3.364, 5.436, 1.941], [4.212, 6.355, 7.993], [11.529, 9.123, 2.5], [1.559, 3.45, 8.723], [5.834, 5.255, 4.926], [7.533, 4.963, 7.902], [10.399, 1.771, 2.605], [2.2, 5.888, 10.976], [4.477, 2.767, 7.154], [11.353, 4.271, 8.105], [0.726, 6.854, 7.797], [2.398, 4.689, 5.529], [8.569, 1.768, 12.516], [12.449, 4.296, 11.713], [4.294, 0.377, 9.855], [7.689, 1.558, 8.991], [9.109, 4.458, 10.953], [5.46, 3.981, 10.762], [8.332, 7.162, 3.066], [7.019, 11.976, 11.546], [2.995, 8.802, 12.248], [11.257, 12.834, 13.097]], "Te": [[6.308, 7.83, 1.911], [12.763, 10.302, 6.301], [5.498, 10.429, 8.171], [9.506, 10.766, 4.757], [12.725, 12.601, 2.706], [10.861, 7.332, 5.878], [1.163, 11.107, 1.23], [3.557, 11.017, 11.318], [1.982, 10.653, 7.349], [3.742, 1.975, 3.276], [12.638, 1.826, 6.176], [10.074, 4.802, 4.742], [1.187, 11.337, 9.89], [5.69, 12.649, 6.497], [6.767, 10.372, 4.128], [6.457, 6.27, 12.946], [9.059, 12.163, 7.062], [7.217, 3.606, 1.647], [1.037, 0.408, 4.658], [6.307, 8.213, 10.904], [6.081, 8.599, 6.14], [1.62, 8.288, 4.241], [8.888, 8.215, 9.855], [11.45, 11.468, 8.427]]}}, "structure_relaxed_by_dft": {"cubic_cell_side_angstrom": 13.372, "positions_angstrom": {"Ga": [[5.901, 3.086, 4.056], [9.699, 8.201, 1.543], [1.335, 3.844, 11.037], [4.381, 2.021, 11.571]], "Ge": [[2.267, 4.092, 3.287], [10.036, 8.632, 12.189], [12.597, 4.191, 4.857], [12.147, 1.632, 0.82], [5.541, 1.144, 8.349], [2.035, 7.361, 1.905], [11.641, 6.505, 8.42], [0.72, 6.104, 5.496], [7.176, 0.125, 13.081], [8.321, 1.424, 2.634], [7.462, 3.562, 9.734], [12.777, 9.254, 0.797], [2.268, 5.48, 8.819], [5.535, 4.698, 7.078], [10.063, 0.408, 11.449], [11.117, 3.424, 10.131], [9.515, 4.958, 2.188]], "S": [[3.575, 8.932, 1.062], [9.082, 11.826, 10.821], [10.422, 6.734, 13.297], [2.441, 2.607, 12.526], [12.004, 9.729, 12.105], [0.075, 3.873, 2.8], [5.152, 0.821, 0.015], [10.913, 1.265, 9.574], [8.645, 9.673, 0.185], [7.96, 12.782, 1.692], [7.435, 1.504, 4.693], [0.395, 7.266, 0.456], [3.136, 5.434, 1.733], [4.198, 6.286, 7.984], [11.433, 9.212, 2.556], [1.791, 3.363, 8.828], [5.972, 5.163, 4.948], [7.504, 5.009, 8.036], [10.483, 1.901, 2.713], [1.912, 6.101, 10.866], [4.663, 2.656, 6.927], [11.489, 4.217, 8.088], [0.688, 6.81, 7.637], [2.539, 4.819, 5.362], [8.569, 1.73, 12.418], [12.484, 3.854, 11.78], [4.051, 0.558, 9.828], [7.665, 1.509, 8.874], [9.22, 4.362, 10.896], [5.538, 3.868, 10.772], [8.368, 6.994, 2.939], [7.107, 12.067, 11.369], [3.446, 8.772, 12.373], [11.615, 13.154, 12.864]], "Te": [[6.163, 7.569, 1.826], [13.073, 11.156, 6.448], [5.424, 10.414, 8.127], [9.441, 10.974, 4.706], [12.453, 12.778, 2.548], [10.535, 7.162, 6.021], [1.107, 11.154, 1.482], [3.542, 11.087, 11.495], [2.308, 10.643, 7.432], [3.666, 1.965, 3.158], [12.772, 2.012, 6.322], [9.996, 4.627, 5.007], [1.313, 11.2, 10.001], [5.719, 12.661, 6.505], [6.804, 10.411, 4.047], [6.226, 6.281, 12.788], [9.007, 11.625, 7.342], [7.154, 3.574, 1.671], [0.757, 0.289, 4.668], [6.435, 8.346, 10.989], [5.915, 8.666, 5.904], [1.318, 8.309, 4.203], [8.981, 8.107, 9.858], [11.149, 10.213, 8.353]]}}, "run_times": ["a learned potential's quench at 0.5 K/ps in LAMMPS, 4 melts to a run, 4 runs (400 atoms): 6,420 to 6,956 s each on 4 vCPUs (AMD EPYC).", "a learned potential's quench of 6 small cells in LAMMPS (81 atoms): 417 s on 4 vCPUs (AMD EPYC).", "r²SCAN-D3 relaxation, 6 runs (79 to 82 atoms): 131 to 433 s each on 16 vCPUs (AMD EPYC, Intel Xeon).", "r²SCAN-D3 single point, 6 runs (79 to 82 atoms): 12 to 23 s each on 16 vCPUs (AMD EPYC, Intel Xeon).", "HSE06 single point, 6 runs (79 to 82 atoms): 20 to 49 s each on 16 vCPUs (AMD EPYC, Intel Xeon)."]}